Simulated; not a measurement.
{"material": "Pmc2₁ AlInN₂(010) [wurtzite (10-10)] on Cm ScAl₃N₄(010) [wurtzite (11-20)]", "family": "junctions of semiconductors and insulators", "design": {"substrate": "ScAl3N4", "film": "AlInN2", "fit": 1}, "method": "One abrupt interface between two stoichiometric slabs in vacuum, at 0 K, with the film strained to the substrate. Indices are on the axes of each space group's standard setting. Each crystal was relaxed beforehand in r²SCAN+rVV10 in VASP. The learned potential PET-MAD ranked its faces and endings, and with D3 chose the arrangement, and but for magnetic metals and some other magnets set the film's thinning and inner displacements and each slab's far face, which DFT holds as they are. r²SCAN+rVV10 in our DFT code (PAW, 480 eV, dipole correction) relaxed up to 6 Å on each side of the interface, and the same atoms of each slab alone, for up to three pairs of endings. The values are those of the pair with the highest work of separation less the cost of its two cuts, which is the potential's less what the bare slabs gain in DFT. Band edges are those of the unstrained bulk crystals in HSE06, plus any spin–orbit shift from r²SCAN in VASP, lined up by the atoms' potentials in each slab's middle, and followed to the interface along any field there.", "check_against_measurements": {"summary": "The valence offsets were compared with published measurements on 103 pairs, whatever face was measured, and the conduction offsets on 40, many of them derived from measured gaps. They were 0.91 and 0.93 eV off (root mean square). Half of the valence offsets were within 0.38 eV, but 19 missed by over 1 eV, and the worst by 3.9 eV. Sorted afterwards, those with a face that is said to be made neutral by a partly filled plane, or with a warning of a field, did no better than predicting no change, and those with a gap of over 6 eV were about 1.2 eV off. The work and the dipole are unchecked. About a fifth of the library was added after this comparison: most of its magnets, ordered alloys and semimetals, every crystal of over 24 atoms, and those with Pr, Nd or a noble gas.", "properties": {"valence offset": {"bar": "missed, with a mean error in a change of 0.92 eV, against a bar of 0.35 and 1.76 for predicting no change", "least_change_taken_as_resolved": "0.95 eV"}, "conduction offset": {"bar": "missed, with a mean error in a change of 0.70 eV, against a bar of 0.35 and 1.42 for predicting no change", "least_change_taken_as_resolved": "0.95 eV"}}}, "known_limit": "Our DFT code often warns that a k-mesh, which is shifted off Γ, lacks the crystal's symmetry. For 107 bulk crystals with that warning, the HSE06 gaps were within 0.1 eV of VASP's. Its effect on the slabs is untested.", "warnings": ["Under this face, AlInN₂'s ordered cell has planes with unlike shares of In and Al, where a random alloy's are alike. So its bare levels and the values belong to this ordering and ending, and needn't be the alloy's.", "ScAl₃N₄ is a small ordered cell, which stands for a crystal whose mixed atoms are usually disordered. Its gap and band edges may differ from a random one's by a few tenths of an eV.", "AlInN₂ is a small ordered cell, which stands for a crystal whose mixed atoms are usually disordered. Its gap and band edges may differ from a random one's by a few tenths of an eV.", "Nothing tests how far the two crystals would react in time, or whether this interface could be grown. Other faces, endings or oxygen contents can give very different values."], "substrate": {"formula": "ScAl3N4", "space_group": "Cm", "lattice_lengths_A": [11.554, 3.202, 5.592], "face": "(010)", "cells_in_the_ending": 1, "outer_planes_before_relaxing": "ScAl₃N₄, ScAl₃N₄ at 1.6 Å", "on_the_relaxed_bare_face": "each element's outermost atom lies at a depth of 0.0 Å for Sc, 0.1 Å for N and 0.4 Å for Al", "hse06_gap_eV": 5.04, "r2scan_rvv10_gap_without_spin_orbit_coupling_eV": 4.23, "spin_orbit_coupling_included": false, "bare_ionisation_energy_eV": 6.02, "bare_electron_affinity_eV": 0.98}, "film": {"formula": "AlInN2", "space_group": "Pmc2_1", "lattice_lengths_A": [3.288, 5.762, 5.368], "face": "(010)", "cells_in_the_ending": 1, "outer_planes_before_relaxing": "InN, AlN at 1.0 Å, AlN at 2.7 Å", "on_the_relaxed_bare_face": "each element's outermost atom lies at a depth of 0.0 Å for N, 0.1 Å for In and 0.7 Å for Al", "note": "The lattice lengths are the unstrained crystal's, and the bare levels the strained film's.", "hse06_gap_eV": 2.51, "r2scan_rvv10_gap_without_spin_orbit_coupling_eV": 1.75, "spin_orbit_coupling_included": true, "bare_ionisation_energy_eV": 6.22, "bare_electron_affinity_eV": 3.7}, "fit": "3 cells of AlInN₂(010) on 1 of ScAl₃N₄(010), with [001] along [001], in 56.5 Å² and 192 atoms; the film is strained by +4.2% and +2.5% in the plane and −2.0% along its normal", "values": {"valence_offset_eV": 0.2, "conduction_offset_eV": -2.32, "work_of_separation_J_per_m2": 1.84, "shortest_distance_across_A": 1.56, "interface_dipole_eV": 0.4, "alignment": "straddling (type I), with the lower conduction edge in AlInN₂ and the higher valence edge in AlInN₂"}, "standard_errors": {}, "definitions": {"valence_offset_eV": "The film's valence edge less the substrate's.", "conduction_offset_eV": "The film's conduction edge less the substrate's.", "work_of_separation_J_per_m2": "The energy to part the interface into two relaxed slabs, with the film still strained.", "shortest_distance_across_A": "The shortest distance between an atom of the substrate and one of the film.", "interface_dipole_eV": "How far joining raises the film's levels against the substrate's, from where a common vacuum level puts them."}, "search": ["the learned potential PET-MAD, with D3's dispersion, relaxed 32 placings, and has a work of separation of 1.83 J/m² for this one", "ScAl₃N₄ ends, before relaxing and in one cell of its face, in ScAl₃N₄, ScAl₃N₄ at 1.6 Å", "AlInN₂ ends, before relaxing and in one cell of its face, in InN, AlN at 1.0 Å, AlN at 2.7 Å", "ScAl₃N₄'s indices are on its ordered cell's axes, and its (010) is the (11-20) face of its parent wurtzite", "AlInN₂'s indices are on its ordered cell's axes, and its (010) is the (10-10) face of its parent wurtzite"], "other_endings": [], "bonding": "shortest distance across 1.56 Å (N–N, the film's atom first); contacts within 1.17 times their covalent radii and 0.7 Å of both atoms' shortest: N–N 1.8 per nm² at 1.56 Å, N–Al 3.5 per nm² at 1.90–1.93 Å, In–N 3.5 per nm² at 2.22–2.28 Å, N–Sc 1.8 per nm² at 2.41 Å, In–Al 1.8 per nm² at 2.50 Å, In–Sc 3.5 per nm² at 2.76–2.94 Å, Al–Sc 1.8 per nm² at 2.95 Å", "structure": {"cell_A": [[5.592, 0.0, 0.0], [0.0, 10.111, 0.0], [0.0, 0.0, 53.76]], "symbols": "Sc Al Al Al N N N N Sc Al Al Al N N N N Sc Al Al Al N N N N Sc Al Al Al N N N N Sc Al Al Al N N N N Sc Al Al Al N N N N Sc Al Al Al N N N N Sc Al Al Al N N N N Sc Al Al Al N N N N Sc Al Al Al N N N N Sc Al Al Al N N N N Sc Al Al Al N N N N In N Al N N Al N In In N Al N N Al N In In N Al N N Al N In In N Al N N Al N In In N Al N N Al N In In N Al N N Al N In In N Al N N Al N In In N Al N N Al N In In N Al N N Al N In In N Al N N Al N In In N Al N N Al N In In N Al N N Al N In", "substrate_atoms": 96, "positions_from_the_learned_potential_A": [[2.72, 4.99, 6.92], [4.48, 2.71, 7.49], [3.01, 0.13, 7.37], [4.41, 7.66, 7.4], [4.64, 4.47, 7.2], [2.86, 1.93, 7.28], [4.55, 9.41, 7.0], [2.78, 6.93, 7.28], [0.03, 10.06, 8.59], [1.87, 7.6, 8.73], [5.57, 5.1, 8.69], [1.83, 2.55, 8.74], [2.0, 9.51, 8.73], [0.0, 7.06, 8.74], [1.73, 4.41, 8.61], [0.01, 2.03, 8.79], [2.77, 5.04, 10.27], [4.69, 2.62, 10.38], [2.84, 0.04, 10.34], [4.64, 7.6, 10.36], [4.78, 4.52, 10.33], [2.82, 2.01, 10.34], [4.58, 9.48, 10.27], [2.78, 7.12, 10.36], [0.0, 10.11, 11.92], [1.91, 7.68, 11.92], [0.04, 5.11, 11.92], [1.86, 2.54, 11.92], [2.0, 9.58, 11.92], [0.04, 7.07, 11.92], [1.76, 4.41, 11.92], [0.0, 2.08, 11.92], [2.8, 5.05, 13.52], [4.7, 2.63, 13.52], [2.83, 0.05, 13.52], [4.66, 7.6, 13.52], [4.79, 4.53, 13.52], [2.84, 2.01, 13.52], [4.55, 9.47, 13.52], [2.8, 7.13, 13.52], [0.0, 10.11, 15.12], [1.91, 7.68, 15.12], [0.04, 5.11, 15.12], [1.86, 2.54, 15.12], [2.0, 9.58, 15.12], [0.04, 7.07, 15.12], [1.76, 4.41, 15.12], [0.0, 2.08, 15.12], [2.8, 5.05, 16.72], [4.7, 2.63, 16.72], [2.83, 0.05, 16.72], [4.66, 7.6, 16.72], [4.79, 4.53, 16.72], [2.84, 2.01, 16.72], [4.55, 9.47, 16.72], [2.8, 7.13, 16.72], [0.0, 10.11, 18.33], [1.91, 7.68, 18.33], [0.04, 5.11, 18.33], [1.86, 2.54, 18.33], [2.0, 9.58, 18.33], [0.04, 7.07, 18.33], [1.76, 4.41, 18.33], [0.0, 2.08, 18.33], [2.79, 5.04, 19.96], [4.69, 2.62, 19.9], [2.82, 0.05, 19.92], [4.64, 7.6, 19.89], [4.79, 4.52, 19.91], [2.82, 2.02, 19.94], [4.55, 9.47, 19.92], [2.79, 7.11, 19.92], [5.58, 0.0, 21.52], [1.88, 7.64, 21.5], [0.05, 5.1, 21.48], [1.83, 2.57, 21.52], [1.96, 9.56, 21.48], [0.02, 7.05, 21.48], [1.79, 4.45, 21.64], [5.57, 2.08, 21.49], [2.82, 4.96, 23.34], [4.65, 2.57, 23.08], [2.77, 0.07, 23.06], [4.6, 7.6, 23.01], [4.81, 4.49, 23.06], [2.76, 2.04, 23.14], [4.46, 9.44, 23.08], [2.77, 7.05, 23.13], [5.5, 9.93, 24.72], [1.86, 7.8, 24.62], [0.07, 5.23, 24.52], [1.7, 2.27, 24.74], [1.85, 9.65, 24.57], [0.05, 7.15, 24.54], [1.7, 4.31, 25.09], [5.46, 1.86, 24.59], [1.45, 1.29, 46.69], [4.99, 1.29, 46.84], [4.47, 2.98, 46.14], [2.53, 2.98, 45.94], [5.35, 2.98, 44.38], [1.68, 2.98, 44.19], [2.25, 1.29, 43.43], [4.5, 1.29, 43.35], [1.68, 1.29, 41.33], [5.03, 1.29, 41.25], [4.48, 2.98, 40.43], [2.55, 2.98, 40.29], [5.34, 2.99, 38.74], [1.68, 2.98, 38.61], [2.24, 1.29, 37.79], [4.48, 1.29, 37.7], [1.68, 1.29, 35.69], [5.03, 1.29, 35.6], [4.48, 2.98, 34.78], [2.55, 2.98, 34.65], [5.34, 2.99, 33.1], [1.68, 2.98, 32.96], [2.24, 1.29, 32.14], [4.48, 1.29, 32.06], [1.7, 1.22, 30.03], [5.04, 1.23, 29.94], [4.47, 2.98, 29.29], [2.56, 3.0, 29.12], [5.36, 3.03, 27.67], [1.65, 3.01, 27.5], [2.27, 1.59, 26.44], [4.4, 1.59, 26.51], [1.45, 4.66, 46.69], [4.99, 4.66, 46.84], [4.47, 6.35, 46.14], [2.53, 6.35, 45.94], [5.35, 6.35, 44.38], [1.68, 6.35, 44.19], [2.25, 4.66, 43.43], [4.5, 4.66, 43.35], [1.68, 4.66, 41.33], [5.03, 4.66, 41.25], [4.48, 6.35, 40.43], [2.55, 6.36, 40.29], [5.34, 6.36, 38.74], [1.68, 6.35, 38.61], [2.24, 4.66, 37.79], [4.48, 4.67, 37.7], [1.68, 4.66, 35.69], [5.03, 4.66, 35.6], [4.48, 6.35, 34.78], [2.55, 6.36, 34.65], [5.34, 6.36, 33.1], [1.68, 6.35, 32.96], [2.24, 4.66, 32.14], [4.48, 4.67, 32.06], [1.66, 4.68, 30.11], [5.04, 4.67, 30.03], [4.5, 6.36, 29.26], [2.59, 6.31, 29.06], [5.43, 6.32, 27.66], [1.7, 6.31, 27.39], [2.1, 4.61, 26.53], [4.39, 4.65, 26.62], [1.45, 8.03, 46.69], [4.99, 8.03, 46.84], [4.47, 9.72, 46.14], [2.53, 9.72, 45.94], [5.35, 9.72, 44.38], [1.68, 9.72, 44.19], [2.25, 8.03, 43.43], [4.5, 8.03, 43.35], [1.68, 8.03, 41.33], [5.03, 8.03, 41.25], [4.48, 9.72, 40.43], [2.55, 9.73, 40.29], [5.34, 9.73, 38.74], [1.68, 9.72, 38.61], [2.24, 8.03, 37.79], [4.48, 8.04, 37.7], [1.68, 8.03, 35.69], [5.03, 8.03, 35.6], [4.48, 9.72, 34.78], [2.55, 9.73, 34.65], [5.34, 9.73, 33.1], [1.68, 9.72, 32.96], [2.24, 8.03, 32.14], [4.48, 8.04, 32.06], [1.71, 8.08, 29.99], [5.05, 8.1, 29.94], [4.5, 9.72, 29.01], [2.56, 9.73, 28.78], [5.36, 9.73, 27.09], [1.82, 9.75, 26.93], [2.38, 7.78, 26.43], [4.53, 7.76, 26.44]], "relaxed_positions_A": [[2.72, 4.99, 6.92], [4.48, 2.71, 7.49], [3.01, 0.13, 7.37], [4.41, 7.66, 7.4], [4.64, 4.47, 7.2], [2.86, 1.93, 7.28], [4.55, 9.41, 7.0], [2.78, 6.93, 7.28], [0.03, 10.06, 8.59], [1.87, 7.6, 8.73], [5.57, 5.1, 8.69], [1.83, 2.55, 8.74], [2.0, 9.51, 8.73], [0.0, 7.06, 8.74], [1.73, 4.41, 8.61], [0.01, 2.03, 8.79], [2.77, 5.04, 10.27], [4.69, 2.62, 10.38], [2.84, 0.04, 10.34], [4.64, 7.6, 10.36], [4.78, 4.52, 10.33], [2.82, 2.01, 10.34], [4.58, 9.48, 10.27], [2.78, 7.12, 10.36], [0.0, 10.11, 11.92], [1.91, 7.68, 11.92], [0.04, 5.11, 11.92], [1.86, 2.54, 11.92], [2.0, 9.58, 11.92], [0.04, 7.07, 11.92], [1.76, 4.41, 11.92], [0.0, 2.08, 11.92], [2.8, 5.05, 13.52], [4.7, 2.63, 13.52], [2.83, 0.05, 13.52], [4.66, 7.6, 13.52], [4.79, 4.53, 13.52], [2.84, 2.01, 13.52], [4.55, 9.47, 13.52], [2.8, 7.13, 13.52], [0.0, 10.11, 15.12], [1.91, 7.68, 15.12], [0.04, 5.11, 15.12], [1.86, 2.54, 15.12], [2.0, 9.58, 15.12], [0.04, 7.07, 15.12], [1.76, 4.41, 15.12], [0.0, 2.08, 15.12], [2.8, 5.05, 16.72], [4.7, 2.63, 16.72], [2.83, 0.05, 16.72], [4.66, 7.6, 16.72], [4.79, 4.53, 16.72], [2.84, 2.01, 16.72], [4.55, 9.47, 16.72], [2.8, 7.13, 16.72], [0.0, 10.11, 18.33], [1.91, 7.68, 18.33], [0.04, 5.11, 18.33], [1.86, 2.54, 18.33], [2.0, 9.58, 18.33], [0.04, 7.07, 18.33], [1.76, 4.41, 18.33], [0.0, 2.08, 18.33], [2.79, 5.02, 19.97], [4.69, 2.62, 19.91], [2.82, 0.05, 19.92], [4.64, 7.6, 19.9], [4.79, 4.52, 19.91], [2.81, 2.03, 19.94], [4.55, 9.48, 19.93], [2.79, 7.1, 19.92], [5.57, -0.02, 21.55], [1.88, 7.64, 21.52], [0.05, 5.1, 21.49], [1.82, 2.57, 21.54], [1.97, 9.55, 21.47], [0.01, 7.06, 21.49], [1.79, 4.45, 21.65], [5.57, 2.06, 21.5], [2.81, 4.93, 23.38], [4.64, 2.57, 23.09], [2.75, 0.08, 23.06], [4.58, 7.58, 23.03], [4.81, 4.49, 23.05], [2.75, 2.05, 23.15], [4.44, 9.43, 23.09], [2.76, 7.02, 23.15], [5.47, 9.91, 24.74], [1.82, 7.8, 24.62], [0.02, 5.2, 24.57], [1.67, 2.27, 24.77], [1.79, 9.64, 24.51], [0.02, 7.14, 24.57], [1.67, 4.3, 25.12], [5.44, 1.84, 24.59], [1.4, 1.29, 46.74], [4.94, 1.29, 46.89], [4.41, 2.98, 46.19], [2.47, 2.98, 45.99], [5.3, 2.98, 44.43], [1.63, 2.98, 44.24], [2.2, 1.29, 43.48], [4.44, 1.29, 43.4], [1.63, 1.29, 41.38], [4.98, 1.29, 41.3], [4.42, 2.98, 40.48], [2.49, 2.99, 40.34], [5.29, 2.99, 38.79], [1.63, 2.98, 38.66], [2.18, 1.29, 37.84], [4.42, 1.3, 37.75], [1.63, 1.29, 35.74], [4.98, 1.29, 35.65], [4.42, 2.98, 34.83], [2.49, 2.99, 34.7], [5.29, 2.99, 33.15], [1.63, 2.98, 33.01], [2.18, 1.29, 32.19], [4.42, 1.3, 32.11], [1.64, 1.23, 30.06], [4.99, 1.23, 29.99], [4.43, 2.98, 29.32], [2.51, 2.99, 29.17], [5.32, 3.02, 27.72], [1.6, 3.02, 27.52], [2.23, 1.56, 26.47], [4.38, 1.61, 26.52], [1.4, 4.66, 46.74], [4.94, 4.66, 46.89], [4.41, 6.35, 46.19], [2.47, 6.35, 45.99], [5.3, 6.35, 44.43], [1.63, 6.35, 44.24], [2.2, 4.66, 43.48], [4.44, 4.66, 43.4], [1.63, 4.67, 41.38], [4.98, 4.66, 41.3], [4.42, 6.35, 40.48], [2.49, 6.36, 40.34], [5.29, 6.36, 38.79], [1.63, 6.35, 38.66], [2.18, 4.66, 37.84], [4.42, 4.67, 37.75], [1.63, 4.67, 35.74], [4.98, 4.66, 35.65], [4.42, 6.35, 34.83], [2.49, 6.36, 34.7], [5.29, 6.36, 33.15], [1.63, 6.35, 33.01], [2.18, 4.66, 32.19], [4.42, 4.67, 32.11], [1.61, 4.68, 30.14], [4.99, 4.67, 30.08], [4.46, 6.36, 29.29], [2.54, 6.32, 29.1], [5.38, 6.33, 27.71], [1.65, 6.31, 27.42], [2.06, 4.61, 26.59], [4.32, 4.65, 26.64], [1.4, 8.03, 46.74], [4.94, 8.03, 46.89], [4.41, 9.72, 46.19], [2.47, 9.72, 45.99], [5.3, 9.72, 44.43], [1.63, 9.72, 44.24], [2.2, 8.03, 43.48], [4.44, 8.03, 43.4], [1.63, 8.04, 41.38], [4.98, 8.03, 41.3], [4.42, 9.72, 40.48], [2.49, 9.73, 40.34], [5.29, 9.73, 38.79], [1.63, 9.72, 38.66], [2.18, 8.03, 37.84], [4.42, 8.04, 37.75], [1.63, 8.04, 35.74], [4.98, 8.03, 35.65], [4.42, 9.72, 34.83], [2.49, 9.73, 34.7], [5.29, 9.73, 33.15], [1.63, 9.72, 33.01], [2.18, 8.03, 32.19], [4.42, 8.04, 32.11], [1.66, 8.07, 30.03], [5.0, 8.1, 29.99], [4.46, 9.72, 29.05], [2.51, 9.73, 28.84], [5.31, 9.73, 27.14], [1.77, 9.75, 27.01], [2.33, 7.81, 26.46], [4.49, 7.74, 26.46]], "largest_force_eV_per_A": 0.04}, "run_times": ["structure search with the learned potential PET-MAD and D3 (192 atoms): 364 s on 16 vCPUs (Intel Xeon).", "r²SCAN+rVV10 potentials and edges of a bulk crystal in our DFT code, 2 runs (8 atoms): 4 to 5 s each on 16 vCPUs (AMD EPYC).", "HSE06 band edges of a bulk crystal in our DFT code, 2 runs (8 atoms): 8 to 9 s each on 16 vCPUs (AMD EPYC).", "r²SCAN+rVV10 relaxation of a slab in our DFT code, 3 runs (96 to 192 atoms): 75 to 429 s each on 16 vCPUs (AMD EPYC, Intel Xeon).", "r²SCAN+rVV10 single point of a slab in our DFT code, 3 runs (96 to 192 atoms): 20 to 138 s each on 16 vCPUs (AMD EPYC)."]}